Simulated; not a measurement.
{"material": "amorphous Si₆₃Sc₂₇Ti₁₀ oxynitride with 19% N", "family": "silicate, aluminate and oxynitride glasses", "design": {"Al": 0, "Mg": 0, "Sr": 0, "La": 0, "Y": 0, "Sc": 27, "Ta": 0, "Ti": 10, "nitrogen": 19}, "nominal_atomic_percent": {"Si": 23.31, "Sc": 9.99, "Ti": 3.7, "O": 51.03, "N": 11.97}, "method": "One small cell of this glass, which a learned potential quenched from the melt. r²SCAN in the DFT code relaxed the atoms without spin, in a cell whose volume the potential had set, and HSE06 was run on the result. A gap lies between a cell's highest filled and lowest empty levels at Γ, so tail and defect states count. The formation energy is from the elements' crystals and O₂ and N₂ molecules, with no correction. The quench is many orders of magnitude faster than any real melt's, and the glass has no hydrogen or pores, so a deposited film may be denser or lighter. This composition may crystallise, unmix or lose nitrogen when it is really melted.", "check_against_measurements": "None of these values has been checked against measurements.", "atoms_in_the_cell": {"N": 10, "O": 41, "Sc": 8, "Si": 19, "Ti": 3}, "shows_crystalline_order": false, "formation_energy_ev_per_atom": -2.716, "r2scan_gap_ev": 2.783, "hse06_gap_ev": 3.912, "relaxation": {"converged": true, "steps": 9, "energy_change_ev": -0.195, "largest_force_left_ev_per_angstrom": 0.05}, "structure_from_the_learned_potential": {"cubic_cell_side_angstrom": 10.197, "positions_angstrom": {"N": [[0.185, 5.942, 1.944], [8.789, 9.712, 8.476], [0.637, 6.23, 4.968], [2.078, 6.391, 7.248], [2.596, 4.078, 5.682], [5.166, 6.237, 6.929], [3.687, 8.78, 7.39], [9.273, 7.42, 7.294], [9.982, 1.811, 4.787], [1.988, 2.959, 0.296]], "O": [[9.696, 1.78, 9.784], [5.875, 0.891, 2.403], [1.521, 4.417, 3.323], [9.424, 7.587, 10.077], [8.514, 0.682, 2.87], [4.538, 2.346, 9.47], [3.423, 6.543, 4.817], [1.161, 0.446, 1.008], [1.279, 8.553, 6.054], [4.874, 7.463, 2.19], [9.171, 8.615, 5.049], [6.222, 6.785, 4.33], [5.233, 4.603, 4.863], [4.215, 2.497, 3.856], [7.538, 2.757, 4.949], [4.737, 2.691, 6.567], [7.722, 0.422, 6.023], [3.136, 4.338, 8.612], [7.357, 4.393, 7.232], [2.133, 0.897, 5.603], [8.681, 5.05, 0.004], [3.411, 0.437, 2.381], [8.942, 4.704, 3.926], [2.671, 8.504, 0.922], [4.725, 0.106, 4.794], [1.356, 9.162, 3.146], [4.821, 7.292, 9.395], [7.336, 3.379, 1.709], [6.343, 8.575, 7.468], [0.546, 4.153, 7.801], [7.448, 0.337, 0.543], [9.281, 2.233, 7.13], [2.404, 1.818, 7.979], [7.048, 6.064, 1.848], [6.177, 4.401, 9.941], [1.052, 5.653, 9.773], [0.071, 2.888, 1.833], [1.187, 8.586, 8.638], [7.144, 8.635, 2.514], [3.213, 5.491, 1.161], [7.38, 2.047, 9.001]], "Sc": [[8.831, 2.639, 3.18], [3.806, 0.577, 6.55], [8.768, 3.62, 8.417], [1.169, 2.535, 6.369], [6.118, 2.228, 0.409], [0.625, 10.103, 4.65], [5.393, 4.297, 7.962], [7.374, 4.683, 5.271]], "Si": [[9.772, 8.333, 8.668], [1.705, 5.151, 8.329], [9.891, 6.153, 0.405], [0.707, 1.944, 0.705], [2.16, 8.119, 7.409], [10.132, 7.547, 5.823], [2.998, 2.738, 9.162], [2.196, 5.73, 5.607], [7.285, 10.194, 2.177], [6.356, 7.246, 2.732], [8.583, 1.754, 5.743], [4.974, 7.72, 7.792], [8.393, 0.821, 9.429], [0.186, 5.395, 3.538], [4.089, 3.395, 5.231], [4.529, 0.93, 3.449], [4.941, 6.214, 5.275], [7.268, 4.787, 0.883], [2.158, 9.709, 1.891]], "Ti": [[3.844, 7.149, 0.753], [7.964, 8.998, 6.82], [1.697, 4.53, 1.507]]}}, "structure_relaxed_by_dft": {"cubic_cell_side_angstrom": 10.197, "positions_angstrom": {"N": [[0.215, 5.902, 1.959], [8.821, 9.719, 8.493], [0.641, 6.249, 4.988], [2.083, 6.405, 7.247], [2.605, 4.094, 5.662], [5.162, 6.233, 6.89], [3.707, 8.792, 7.391], [9.286, 7.428, 7.36], [9.978, 1.741, 4.8], [2.012, 2.924, 0.268]], "O": [[9.686, 1.773, 9.801], [5.835, 0.92, 2.371], [1.476, 4.388, 3.349], [9.456, 7.635, 10.155], [8.472, 0.714, 2.832], [4.571, 2.39, 9.436], [3.411, 6.577, 4.797], [1.151, 0.4, 0.993], [1.258, 8.575, 6.112], [4.866, 7.516, 2.135], [9.146, 8.589, 5.129], [6.182, 6.859, 4.301], [5.229, 4.631, 4.801], [4.174, 2.493, 3.839], [7.528, 2.697, 4.93], [4.766, 2.737, 6.52], [7.702, 0.394, 6.099], [3.141, 4.355, 8.592], [7.341, 4.376, 7.213], [2.177, 0.909, 5.569], [8.695, 5.094, 10.188], [3.371, 0.403, 2.407], [8.939, 4.709, 3.95], [2.639, 8.454, 0.936], [4.763, 0.127, 4.787], [1.31, 9.13, 3.141], [4.722, 7.171, 9.361], [7.378, 3.412, 1.688], [6.359, 8.519, 7.558], [0.562, 4.149, 7.782], [7.392, 0.363, 0.515], [9.258, 2.259, 7.113], [2.465, 1.817, 7.939], [7.054, 6.087, 1.856], [6.2, 4.434, 9.929], [1.067, 5.668, 9.777], [0.131, 2.864, 1.836], [1.216, 8.568, 8.685], [7.137, 8.666, 2.502], [3.201, 5.452, 1.234], [7.388, 2.074, 8.994]], "Sc": [[8.906, 2.612, 3.183], [3.838, 0.601, 6.535], [8.784, 3.638, 8.384], [1.185, 2.522, 6.344], [6.132, 2.282, 0.404], [0.649, 10.061, 4.676], [5.382, 4.34, 7.948], [7.345, 4.583, 5.245]], "Si": [[9.795, 8.34, 8.718], [1.703, 5.158, 8.324], [9.919, 6.176, 0.423], [0.735, 1.916, 0.679], [2.175, 8.134, 7.435], [10.138, 7.541, 5.89], [3.018, 2.75, 9.132], [2.209, 5.744, 5.604], [7.24, 0.038, 2.147], [6.334, 7.286, 2.702], [8.574, 1.703, 5.744], [4.96, 7.699, 7.799], [8.382, 0.836, 9.432], [0.181, 5.406, 3.572], [4.091, 3.42, 5.193], [4.504, 0.929, 3.443], [4.929, 6.231, 5.23], [7.293, 4.817, 0.874], [2.131, 9.667, 1.901]], "Ti": [[3.797, 7.103, 0.755], [7.969, 8.965, 6.869], [1.678, 4.491, 1.545]]}}, "run_times": ["a learned potential's quench at 7 K/ps in LAMMPS, 4 melts to a run, 4 runs (400 atoms): 3,738 to 4,375 s each on 4 vCPUs (AMD EPYC).", "a learned potential's quench of 6 small cells in LAMMPS (81 atoms): 361 s on 4 vCPUs (AMD EPYC).", "r²SCAN relaxation, 6 runs (79 to 81 atoms): 25 to 68 s each on 16 vCPUs (AMD EPYC, Intel Xeon).", "r²SCAN single point, 6 runs (79 to 81 atoms): 6 to 19 s each on 16 vCPUs (AMD EPYC, Intel Xeon).", "HSE06 single point, 6 runs (79 to 81 atoms): 13 to 21 s each on 16 vCPUs (AMD EPYC)."]}